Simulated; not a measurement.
{"formula": "Hf5MnSn2", "space_group": "I4/mcm", "property": "Bader charges", "method": {"name": "r²SCAN, with Bader's analysis of the density", "program": "our DFT code", "known_error": "In our tests on over 100 crystals, our DFT code's and VASP's mean charges of an element differed by 0.01 e in the median, and by about 0.3 e at most, in perchlorates, where our DFT code's match a calculation with all the electrons."}, "notes": ["Sites are numbered by element in the order of the structure's list, and are given only where an element's atoms differ by 0.05 e or more.", "A Bader charge is not an oxidation state: in a salt it's usually smaller, and in an alloy it also counts how the atoms share the space.", "Our own script averages the atoms' charges, and gives any maximum of the density on a bond between two like atoms of a non-metal or metalloid to those atoms.", "Electrons between the atoms, as in an electride, count as an atom's unless the density has a maximum there.", "The values leave out spin–orbit coupling.", "The remaining notes are on the crystal's structure and ground state.", "r²SCAN can give a metal moments that are too large, or that the real one lacks, and can choose the wrong order."], "caution": "The crystal's structure or ground state is in some doubt; see the notes after the results.", "values": {"mean_charges_e": {"Hf": 1.02, "Mn": -1.71, "Sn": -1.7}, "charges_of_unlike_sites_e": {"Hf1": 0.74, "Hf2": 1.09}, "mean_basin_volumes_Å3": {"Hf": 17.6, "Mn": 19.9, "Sn": 29.7}}, "structure": {"cell": {"a": 11.051, "c": 5.482}, "sites": [["Hf", "4b", 0, 0.5, 0.25], ["Hf", "16k", 0.0732, 0.2022, 0], ["Mn", "4a", 0, 0, 0.25], ["Sn", "8h", 0.1636, 0.6636, 0]], "relaxed_in": "r²SCAN", "starting_structure": "a guess, made by putting other elements into another crystal's structure, and relaxing or resizing it with learned potentials"}, "ground_state": {"method": "r²SCAN", "program": "our DFT code", "energy_above_hull_meV_per_atom": 0, "magnetic_order": "ferrimagnetic", "kind_of_order_is_decided_in_this_method": false}, "notes_on_the_results": {"notes": ["The remaining notes are on the crystal's structure and ground state.", "The magnetic order is undecided, since the lowest states are too close to rank with confidence."]}, "run_times": {"this_property": ["Our DFT code, r²SCAN single point with Bader charges (16 atoms, 320 k-points, spin-polarised): 4.4 min on 16 vCPUs (Intel Xeon)."]}}